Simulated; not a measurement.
{"material": "R-3m PtCoO₂(01-12) on P-3m1 HfS₂(0001)", "family": "metals on semiconductors and insulators", "design": {"substrate": "HfS2", "film": "PtCoO2", "fit": 1}, "method": "One abrupt interface between two stoichiometric slabs in vacuum, at 0 K, with the film strained to the substrate. Indices are on the axes of each space group's standard setting. Each crystal was relaxed beforehand in r²SCAN+rVV10 in VASP. The learned potential PET-MAD ranked its faces and endings, and with D3 chose the arrangement, and but for magnetic metals and some other magnets set the film's thinning and inner displacements and each slab's far face, which DFT holds as they are. r²SCAN+rVV10 in our DFT code (PAW, 480 eV, dipole correction) relaxed up to 6 Å on each side of the interface, and the same atoms of each slab alone, for up to three pairs of endings. The values are those of the pair with the highest work of separation less the cost of its two cuts, which is the potential's less what the bare slabs gain in DFT. Band edges are those of the unstrained bulk crystals in HSE06, plus any spin–orbit shift from r²SCAN in VASP, lined up by the atoms' potentials in each slab's middle, and followed to the interface along any field there.", "check_against_measurements": {"summary": "The barriers were compared with published measurements on 249 pairs, whatever face was measured and with a pair's two barriers related by its measured gap, and were 0.45 eV off for electrons and 0.53 for holes (root mean square), with the largest misses on wide gaps. Their differences between two substrates under one metal beat predicting none, though for electrons only narrowly without the gaps of over 5 eV, but those between two metals on one substrate didn't: they were 0.44 eV off against 0.38, though 70% of those measured at 0.2 eV or more had the right sign. The works were compared with those of 62 pairs, mostly from liquid drops on ceramics or glass and then raised by 28% (the median by which the solid metals' calculated surface energies exceed their liquids' measured surface tensions), and were 0.76 J/m² too high on average, most of all on nitrides, SiC and diamond, and their differences were worse than predicting none (1.04 against 0.54 J/m²). The dipole is unchecked. Where two metals' barriers were calculated to differ by 0.65 eV or more, the measured difference was typically a third of that, so a ranking of metals is the calculation's, and may not hold in real contacts. The 25 electron barriers that were calculated at 0.6 eV or less, with 1.5 eV or more for holes, were 0.5 eV too low on average. About a fifth of the library was added after this comparison: most of its magnets, ordered alloys and semimetals, every crystal of over 24 atoms, and those with Pr, Nd or a noble gas. Eleven electron barriers with those metals, seven of them Cr's, were then 0.77 eV off, or 0.43 without Cr on BN, which was 2.2 eV too low. Three more were stopped unfinished.", "properties": {"electron barrier": {"bar": "missed, with an error in a change of substrate of 0.63 eV, against a bar of 0.40 and 1.31 for predicting no change", "least_change_taken_as_resolved": "0.65 eV"}, "hole barrier": {"bar": "missed, with an error in a change of substrate of 0.80 eV, against a bar of 0.40 and 1.71 for predicting no change", "least_change_taken_as_resolved": "0.8 eV"}}, "failed": {"a barrier's change between two metals on one substrate": "an error of 0.44 eV, against a bar of 0.40 and 0.38 for predicting no change", "work of separation": "an error in a change of 1.04 J/m², against a bar of 0.45 and 0.54 for predicting no change"}}, "warnings": ["Nothing tests how far the two crystals would react in time, or whether this interface could be grown. Other faces, endings or oxygen contents can give very different values."], "caution": "Some of these results are doubtful; see the notes after them.", "substrate": {"formula": "HfS2", "space_group": "P-3m1", "lattice_lengths_A": [3.63, 3.63, 5.885], "face": "(0001)", "cells_in_the_ending": 1, "outer_planes_before_relaxing": "S, Hf at 1.4 Å, S at 2.9 Å", "on_the_relaxed_bare_face": "each element's outermost atom lies at a depth of 0.0 Å for S and 1.4 Å for Hf", "hse06_gap_eV": 1.85, "r2scan_rvv10_gap_without_spin_orbit_coupling_eV": 1.33, "spin_orbit_coupling_included": true, "bare_ionisation_energy_eV": 6.81, "bare_electron_affinity_eV": 4.96}, "film": {"formula": "PtCoO2", "space_group": "R-3m", "lattice_lengths_A": [2.815, 2.815, 17.819], "face": "(01-12)", "cells_in_the_ending": 1, "outer_planes_before_relaxing": "O, PtCo at 0.5 Å, O at 1.1 Å, O at 2.4 Å", "on_the_relaxed_bare_face": "each element's outermost atom lies at a depth of 0.0 Å for O, 0.5 Å for Co and 0.5 Å for Pt", "note": "The lattice lengths are the unstrained crystal's, and the bare levels the strained film's.", "bare_work_function_eV": 4.99}, "fit": "4 cells of PtCoO₂(01-12) on 6 of HfS₂(0001), with [01-1-1] along [1-100], in 68.5 Å² and 152 atoms; the film is strained by +2.1% and −3.3% in the plane and +0.5% along its normal", "values": {"electron_barrier_eV": 0.27, "hole_barrier_eV": 1.58, "work_of_separation_J_per_m2": 0.63, "shortest_distance_across_A": 2.45, "interface_dipole_eV": -0.24}, "standard_errors": {"electron_barrier_eV": 0.2, "hole_barrier_eV": 0.2, "interface_dipole_eV": 0.2}, "definitions": {"electron_barrier_eV": "The substrate's conduction edge less the Fermi level.", "hole_barrier_eV": "The Fermi level less the substrate's valence edge.", "work_of_separation_J_per_m2": "The energy to part the interface into two relaxed slabs, with the film still strained.", "shortest_distance_across_A": "The shortest distance between an atom of the substrate and one of the film.", "interface_dipole_eV": "How far joining raises the film's levels against the substrate's, from where a common vacuum level puts them.", "standard_errors": "Rough allowances for tied endings, a field in a slab, charge in r²SCAN's bands or a semimetal's gap on the k-mesh. They aren't statistical, and leave out the method's own error."}, "search": ["the learned potential PET-MAD, with D3's dispersion, relaxed 32 placings, and has a work of separation of 0.82 J/m² for this one", "HfS₂ ends, before relaxing and in one cell of its face, in S, Hf at 1.4 Å, S at 2.9 Å", "PtCoO₂ ends, before relaxing and in one cell of its face, in O, PtCo at 0.5 Å, O at 1.1 Å, O at 2.4 Å"], "other_endings": [], "bonding": "shortest distance across 2.45 Å (Co–S, the film's atom first); contacts within 1.17 times their covalent radii and 0.7 Å of both atoms' shortest: Co–S 2.9 per nm² at 2.45 Å, Pt–S 4.4 per nm² at 2.55–2.74 Å", "structure": {"cell_A": [[0.0, 6.287, 0.0], [-10.889, 0.0, 0.0], [0.0, 0.0, 46.08]], "symbols": "S Hf S S Hf S S Hf S S Hf S S Hf S S Hf S S Hf S S Hf S S Hf S S Hf S S Hf S S Hf S S Hf S S Hf S S Hf S S Hf S S Hf S S Hf S S Hf S S Hf S S Hf S S Hf S S Hf S S Hf S O Co Pt O O Co Pt O O Co Pt O O Co Pt O O Co Pt O O Co Pt O O Co Pt O O Co Pt O O Co Pt O O Co Pt O O Co Pt O O Co Pt O O Co Pt O O Co Pt O O Co Pt O O Co Pt O O Co Pt O O Co Pt O O Co Pt O O Co Pt O", "substrate_atoms": 72, "positions_from_the_learned_potential_A": [[-5.45, 1.04, 6.66], [-7.27, 6.27, 8.1], [-7.26, 2.09, 9.53], [-5.44, 1.05, 12.54], [-7.26, -0.0, 13.98], [-7.26, 2.1, 15.42], [-5.44, 1.05, 18.43], [-7.26, -0.0, 19.87], [-7.26, 2.1, 21.3], [-5.41, 1.0, 24.29], [-7.27, 0.05, 25.72], [-7.27, 2.22, 27.07], [-7.26, 4.18, 6.66], [-9.08, 3.13, 8.1], [-9.08, 5.23, 9.53], [-7.26, 4.19, 12.54], [-9.07, 3.14, 13.98], [-9.07, 5.24, 15.42], [-7.26, 4.19, 18.43], [-9.07, 3.14, 19.87], [-9.07, 5.24, 21.3], [-7.26, 4.27, 24.19], [-9.07, 3.16, 25.56], [-9.0, 5.14, 27.14], [-1.82, 1.04, 6.66], [-3.64, 6.27, 8.1], [-3.63, 2.09, 9.53], [-1.81, 1.05, 12.54], [-3.63, 6.29, 13.98], [-3.63, 2.1, 15.42], [-1.81, 1.05, 18.43], [-3.63, 6.29, 19.87], [-3.63, 2.1, 21.3], [-1.82, 1.0, 24.36], [-3.64, 0.03, 25.84], [-3.68, 2.21, 27.14], [-3.63, 4.18, 6.66], [-5.45, 3.13, 8.1], [-5.45, 5.23, 9.53], [-3.63, 4.19, 12.54], [-5.44, 3.14, 13.98], [-5.44, 5.24, 15.42], [-3.63, 4.19, 18.43], [-5.44, 3.14, 19.87], [-5.44, 5.24, 21.3], [-3.61, 4.28, 24.28], [-5.46, 3.16, 25.56], [-5.53, 5.14, 27.15], [-9.08, 1.04, 6.66], [-0.01, 6.27, 8.1], [-0.0, 2.09, 9.53], [-9.07, 1.05, 12.54], [0.0, 0.0, 13.98], [-0.0, 2.1, 15.42], [-9.07, 1.05, 18.43], [0.0, 0.0, 19.87], [-0.0, 2.1, 21.3], [-9.12, 1.0, 24.29], [-10.89, 0.04, 25.84], [-10.84, 2.22, 27.14], [-0.0, 4.18, 6.66], [-1.82, 3.13, 8.1], [-1.82, 5.23, 9.53], [-0.0, 4.19, 12.54], [-1.81, 3.14, 13.98], [-1.81, 5.24, 15.42], [-0.0, 4.19, 18.43], [-1.81, 3.14, 19.87], [-1.81, 5.24, 21.3], [-0.03, 4.28, 24.28], [-1.82, 3.14, 25.65], [-1.82, 5.14, 27.21], [-7.28, 1.37, 39.42], [-5.91, 2.49, 38.91], [-7.28, 5.77, 38.87], [-7.28, 3.78, 38.47], [-5.92, 2.12, 37.1], [-7.28, 3.31, 36.6], [-5.92, 0.17, 36.55], [-5.92, 4.5, 36.06], [-7.28, 2.82, 34.77], [-5.92, 4.01, 34.24], [-7.28, 0.86, 34.24], [-7.28, 5.2, 33.69], [-5.92, 3.52, 32.4], [-7.28, 4.7, 31.84], [-5.93, 1.57, 31.88], [-5.93, 5.89, 31.33], [-7.28, 4.22, 29.96], [-5.89, 5.47, 29.49], [-7.28, 2.22, 29.52], [-7.28, 0.3, 29.05], [-10.0, 1.37, 39.42], [-8.64, 2.49, 38.91], [-10.0, 5.77, 38.87], [-10.0, 3.78, 38.47], [-8.64, 2.12, 37.1], [-10.0, 3.31, 36.6], [-8.64, 0.17, 36.55], [-8.64, 4.5, 36.06], [-10.0, 2.82, 34.77], [-8.64, 4.01, 34.24], [-10.0, 0.86, 34.24], [-9.99, 5.2, 33.71], [-8.63, 3.52, 32.4], [-9.99, 4.71, 31.87], [-8.63, 1.57, 31.87], [-8.63, 5.9, 31.32], [-10.03, 4.24, 30.02], [-8.67, 5.47, 29.49], [-10.03, 2.26, 29.59], [-10.04, 0.35, 29.13], [-1.83, 1.37, 39.42], [-0.47, 2.49, 38.91], [-1.83, 5.77, 38.87], [-1.83, 3.78, 38.47], [-0.47, 2.12, 37.1], [-1.83, 3.31, 36.6], [-0.47, 0.17, 36.55], [-0.47, 4.5, 36.06], [-1.83, 2.82, 34.77], [-0.47, 4.01, 34.24], [-1.83, 0.86, 34.24], [-1.83, 5.2, 33.74], [-0.46, 3.53, 32.43], [-1.83, 4.73, 31.92], [-0.45, 1.57, 31.97], [-0.46, 5.91, 31.42], [-1.83, 4.26, 30.11], [-0.51, 5.53, 29.61], [-1.83, 2.3, 29.77], [-1.83, 0.45, 29.26], [-4.55, 1.37, 39.42], [-3.19, 2.49, 38.91], [-4.55, 5.77, 38.87], [-4.55, 3.78, 38.47], [-3.2, 2.12, 37.1], [-4.56, 3.31, 36.6], [-3.2, 0.17, 36.55], [-3.2, 4.5, 36.06], [-4.56, 2.82, 34.77], [-3.2, 4.01, 34.24], [-4.56, 0.86, 34.24], [-4.56, 5.2, 33.71], [-3.2, 3.53, 32.44], [-4.57, 4.71, 31.87], [-3.21, 1.57, 31.98], [-3.21, 5.91, 31.43], [-4.53, 4.24, 30.02], [-3.16, 5.53, 29.62], [-4.53, 2.26, 29.6], [-4.51, 0.36, 29.14]], "relaxed_positions_A": [[-5.45, 1.04, 6.66], [-7.27, 6.27, 8.1], [-7.26, 2.09, 9.53], [-5.44, 1.05, 12.54], [-7.26, 0.0, 13.98], [-7.26, 2.1, 15.42], [-5.44, 1.05, 18.43], [-7.26, 0.0, 19.87], [-7.26, 2.1, 21.3], [-5.42, 0.96, 24.25], [-7.26, 0.04, 25.69], [-7.26, 2.17, 27.05], [-7.26, 4.18, 6.66], [-9.08, 3.13, 8.1], [-9.08, 5.23, 9.53], [-7.26, 4.19, 12.54], [-9.07, 3.14, 13.98], [-9.07, 5.24, 15.42], [-7.26, 4.19, 18.43], [-9.07, 3.14, 19.87], [-9.07, 5.24, 21.3], [-7.26, 4.23, 24.18], [-9.07, 3.12, 25.55], [-9.01, 5.13, 27.14], [-1.82, 1.04, 6.66], [-3.64, 6.27, 8.1], [-3.63, 2.09, 9.53], [-1.81, 1.05, 12.54], [-3.63, 6.29, 13.98], [-3.63, 2.1, 15.42], [-1.81, 1.05, 18.43], [-3.63, 6.29, 19.87], [-3.63, 2.1, 21.3], [-1.82, 0.96, 24.28], [-3.63, 0.01, 25.75], [-3.66, 2.15, 27.08], [-3.63, 4.18, 6.66], [-5.45, 3.13, 8.1], [-5.45, 5.23, 9.53], [-3.63, 4.19, 12.54], [-5.44, 3.14, 13.98], [-5.44, 5.24, 15.42], [-3.63, 4.19, 18.43], [-5.44, 3.14, 19.87], [-5.44, 5.24, 21.3], [-3.63, 4.23, 24.22], [-5.45, 3.12, 25.55], [-5.52, 5.13, 27.14], [-9.08, 1.04, 6.66], [-0.01, 6.27, 8.1], [-0.0, 2.09, 9.53], [-9.07, 1.05, 12.54], [0.0, 0.0, 13.98], [0.0, 2.1, 15.42], [-9.07, 1.05, 18.43], [0.0, 0.0, 19.87], [0.0, 2.1, 21.3], [-9.1, 0.96, 24.25], [-10.89, 0.01, 25.75], [-10.86, 2.15, 27.08], [-0.0, 4.18, 6.66], [-1.82, 3.13, 8.1], [-1.82, 5.23, 9.53], [0.0, 4.19, 12.54], [-1.81, 3.14, 13.98], [-1.81, 5.24, 15.42], [0.0, 4.19, 18.43], [-1.81, 3.14, 19.87], [-1.81, 5.24, 21.3], [-0.01, 4.23, 24.22], [-1.82, 3.1, 25.6], [-1.81, 5.12, 27.13], [-7.28, 1.38, 39.49], [-5.92, 2.5, 38.98], [-7.28, 5.77, 38.94], [-7.28, 3.79, 38.54], [-5.92, 2.13, 37.17], [-7.28, 3.32, 36.67], [-5.92, 0.17, 36.62], [-5.92, 4.51, 36.13], [-7.28, 2.83, 34.84], [-5.92, 4.02, 34.31], [-7.28, 0.87, 34.31], [-7.28, 5.21, 33.76], [-5.93, 3.53, 32.47], [-7.28, 4.72, 31.9], [-5.93, 1.58, 31.94], [-5.93, 5.92, 31.39], [-7.28, 4.25, 30.03], [-5.89, 5.5, 29.54], [-7.28, 2.24, 29.6], [-7.28, 0.33, 29.09], [-10.0, 1.38, 39.49], [-8.64, 2.5, 38.98], [-10.0, 5.77, 38.94], [-10.0, 3.79, 38.54], [-8.64, 2.13, 37.17], [-10.0, 3.32, 36.67], [-8.64, 0.17, 36.62], [-8.64, 4.51, 36.13], [-10.0, 2.83, 34.84], [-8.64, 4.02, 34.31], [-10.0, 0.87, 34.31], [-10.0, 5.21, 33.78], [-8.63, 3.53, 32.46], [-9.99, 4.73, 31.93], [-8.63, 1.58, 31.94], [-8.63, 5.92, 31.39], [-10.03, 4.27, 30.08], [-8.66, 5.49, 29.54], [-10.03, 2.28, 29.66], [-10.04, 0.38, 29.18], [-1.83, 1.38, 39.49], [-0.47, 2.5, 38.98], [-1.83, 5.77, 38.94], [-1.83, 3.79, 38.54], [-0.47, 2.13, 37.17], [-1.83, 3.32, 36.67], [-0.47, 0.17, 36.62], [-0.47, 4.51, 36.13], [-1.83, 2.83, 34.84], [-0.47, 4.02, 34.31], [-1.84, 0.87, 34.31], [-1.83, 5.21, 33.8], [-0.46, 3.54, 32.49], [-1.83, 4.74, 31.97], [-0.46, 1.59, 32.01], [-0.46, 5.93, 31.48], [-1.84, 4.3, 30.15], [-0.5, 5.56, 29.67], [-1.84, 2.32, 29.78], [-1.84, 0.45, 29.28], [-4.55, 1.38, 39.49], [-3.19, 2.5, 38.98], [-4.56, 5.77, 38.94], [-4.55, 3.79, 38.54], [-3.2, 2.13, 37.17], [-4.56, 3.32, 36.67], [-3.2, 0.17, 36.62], [-3.2, 4.51, 36.13], [-4.56, 2.83, 34.84], [-3.2, 4.02, 34.31], [-4.56, 0.87, 34.31], [-4.56, 5.21, 33.78], [-3.2, 3.54, 32.49], [-4.57, 4.73, 31.93], [-3.21, 1.59, 32.02], [-3.21, 5.93, 31.49], [-4.53, 4.27, 30.09], [-3.17, 5.56, 29.68], [-4.53, 2.28, 29.67], [-4.51, 0.38, 29.18]], "largest_force_eV_per_A": 0.023}, "notes_on_the_results": {"known_limit": "Against measurements of liquid metals on crystals with a gap, this method's works of separation did worse than predicting no change. They are those of ideal, clean faces, and can be many times the measured ones, above all on diamond, SiC and nitrides. ", "warnings": ["The Fermi level has reached r²SCAN's own conduction band, whose carriers hold it back, so the barriers are less sure. The edges are read just behind the relaxed atoms."]}, "run_times": ["structure search with the learned potential PET-MAD and D3 (152 atoms): 216 s on 16 vCPUs (AMD EPYC).", "r²SCAN+rVV10 potentials and edges of a bulk crystal in our DFT code (3 atoms): 5 s on 16 vCPUs (AMD EPYC).", "HSE06 band edges of a bulk crystal in our DFT code (3 atoms): 8 s on 16 vCPUs (AMD EPYC).", "r²SCAN+rVV10 relaxation of a slab in our DFT code, 3 runs (72 to 152 atoms): 32 to 594 s each on 16 vCPUs (AMD EPYC, Intel Xeon).", "r²SCAN+rVV10 single point of a slab in our DFT code (152 atoms): 342 s on 60 vCPUs (Intel Xeon).", "r²SCAN+rVV10 single point of a slab in our DFT code, 2 runs (72 to 80 atoms): 75 to 77 s each on 16 vCPUs (Intel Xeon)."]}